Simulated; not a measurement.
{"formula": "Hf3Ir2Si3", "space_group": "Cmcm", "property": "orbital make-up of the electronic states", "method": {"name": "r²SCAN, with Löwdin's projections of the states", "program": "our DFT code", "known_error": "In our tests on 61 crystals, our DFT code and VASP agreed within 0.05 eV on a centre and 1 point on a share nine times in ten, but another choice of orbitals often changes a share by 10 to 60% of itself, and typically moves a centre by 0.1 eV, or by 0.3 for an early metal's d and 0.7 for a metal's p."}, "notes": ["Our DFT code projects the states on free atoms' orbitals, made orthogonal by Löwdin's method, and our own script averages over energy, so counts and shares are approximate.", "A shell's centre is the mean energy of the middle 80% of its filled states, over all its element's atoms, and its marks are the means around their 10% and 90% points. Its count includes its share of the bonds, so a formally empty shell has one too.", "Energies are from the Fermi level, and states are counted down to −12 eV, or −17 for Hf 5d and Si 3p. A shell may have gaps between its marks, so its centre is a mean and needn't be a level. Weight in a distant band can pull a mark far out, and the centre too.", "Densities of states are of both spins, and are converged to about 5%, except beside narrow peaks and in dips. Those at the Fermi level are averaged over about 0.1 eV, so beside a steep edge they take in its tail.", "The rest of the states lies in shells that aren't named, such as most elements' outer s, or in no orbital, as between the atoms. Most metals' empty p shells aren't projected on, so their neighbours' counts and shares take in part of that weight.", "These states are calculated without spin–orbit coupling, which would split Hf 5d and Ir 5d."], "values": {"filled_shells": {"Hf 5d": {"electrons_per_atom": 3.1, "centre_eV": -2.67, "lower_mark_eV": -7.3, "upper_mark_eV": -0.4}, "Ir 5d": {"electrons_per_atom": 8.0, "centre_eV": -3.76, "lower_mark_eV": -6.3, "upper_mark_eV": -1.4}, "Si 3p": {"electrons_per_atom": 2.9, "centre_eV": -4.27, "lower_mark_eV": -7.4, "upper_mark_eV": -1.3}}, "states_at_the_fermi_level_per_eV_per_atom": 0.51, "mean_states_per_eV_per_atom_in_ranges_from_the_fermi_level": {"−1.5 to 0 eV": 0.52, "−0.3 to 0 eV": 0.54, "0 to 0.3 eV": 0.47, "0 to 1.5 eV": 0.35}, "shares_at_the_fermi_level_percent": {"Hf 5d": 58, "Ir 5d": 24, "Si 3p": 11, "the rest": 7}, "states_at_the_fermi_level_per_eV_per_atom_of_its_element": {"Hf 5d": 0.79, "Ir 5d": 0.49, "Si 3p": 0.15}}, "structure": {"cell": {"a": 3.923, "b": 10.271, "c": 12.857}, "sites": [["Hf", "4c", 0, 0.1404, 0.25], ["Hf", "8f", 0, 0.4299, 0.119], ["Ir", "8f", 0, 0.2783, 0.5838], ["Si", "4c", 0, 0.844, 0.25], ["Si", "8f", 0, 0.1019, 0.0421]], "relaxed_in": "r²SCAN", "starting_structure": "a guess, made by putting other elements into another crystal's structure, and relaxing or resizing it with learned potentials"}, "ground_state": {"method": "r²SCAN", "program": "our DFT code", "energy_above_hull_meV_per_atom": 46, "magnetic_order": "none"}, "notes_on_the_results": {"notes": ["Within 1.5 eV of the Fermi level the density of states, per eV and atom and averaged over about 0.1 eV, is highest (0.64) at −0.45 eV. Within 1.5 eV of the Fermi level it is lowest (0.23) at +1.45 eV."]}, "run_times": {"this_property": ["Our DFT code, r²SCAN single point with density of states (16 atoms, 300 k-points, 1,620-point k-mesh for the density of states): 42 s on 16 vCPUs (AMD EPYC)."]}}